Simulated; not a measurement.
{"formula": "Sr2Ti4O9F2", "space_group": "C2/m", "property": "band gap", "method": {"name": "HSE06, without phonons or spin–orbit coupling, but for the values that name the coupling", "program": "dft"}, "notes": ["HSE06's band edges were sought on its k-mesh, at points where the ground state's bands lie at or near their edges, and where its own levels pointed to a narrower gap. So a place that symmetry doesn't fix is usually taken from those bands, and is only rough.", "Coordinates of k are in the reciprocal axes of the conventional cell."], "values": {"band_gap_eV": 4.24, "gap_type": "indirect", "valence_top_at": "near k = (0, 0.4, 0.5)", "conduction_bottom_at": "zone-boundary point k = (1, 0, −0.5)", "least_direct_gap_eV": 4.39, "least_direct_gap_at": "zone-boundary point k = (0, 0, 0.5)", "band_gap_with_spin_orbit_eV": 4.24}, "structure": {"cell": {"a": 14.772, "b": 3.815, "c": 10.285, "beta": 133.86}, "sites": [["Sr", "4i", 0.4175, 0, 0.1476], ["Ti", "4i", 0.1168, 0, 0.544], ["Ti", "4i", 0.1624, 0, 0.2296], ["O", "2a", 0, 0, 0], ["O", "4i", 0.0639, 0, 0.6643], ["O", "4i", 0.1117, 0, 0.3421], ["O", "4i", 0.3042, 0, 0.7608], ["O", "4i", 0.3529, 0, 0.4364], ["F", "4i", 0.2084, 0, 0.0576]], "relaxed_in": "r²SCAN", "starting_structure": "a guess, made by putting other elements into another crystal's structure, and relaxing or resizing it with learned potentials"}, "ground_state": {"method": "r²SCAN", "program": "dft", "energy_above_hull_meV_per_atom": 2, "band_gap_eV": 3.05, "magnetic_order": "none"}, "notes_on_the_results": {"notes": ["Spin–orbit coupling doesn't change the gap in r²SCAN on this structure, and so is taken not to change HSE06's."], "on_the_method": {"known_error": "In our tests on 35 oxides of early transition metals to which it gave over 4 eV, HSE06's gap was always wider than the measured one, mostly an edge of absorption, by 1.0 eV on average."}}, "run_times": {"this_property": ["HSE06 single point with band energies (17 atoms, 24 k-points, bands at 2 k-points): 23 s on 16 vCPUs (AMD EPYC).", "r²SCAN+SOC single point with band energies (17 atoms, 48 k-points, with a search for the band edges over many further k-points): 15 s on 16 vCPUs (AMD EPYC).", "Together these used 10 vCPU-minutes.", "Of these, the runs added for a study of the band edges with spin–orbit coupling (methods run: r²SCAN+SOC) used 4.0 vCPU-minutes.", "A calculation may also rest on runs that weren't added for it."]}}